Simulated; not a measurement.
{"material": "Pm-3m ScPd₃(110) on I4/mmm Bi₂O₂Se(103)", "family": "metals on semiconductors and insulators", "design": {"substrate": "Bi2O2Se", "film": "ScPd3", "fit": 1}, "method": "One abrupt interface between two stoichiometric slabs in vacuum, at 0 K, with the film strained to the substrate. Indices are on the axes of each space group's standard setting. Each crystal was relaxed beforehand in r²SCAN+rVV10 in VASP. The learned potential PET-MAD ranked its faces and endings, and with D3 chose the arrangement, and but for magnetic metals and some other magnets set the film's thinning and inner displacements and each slab's far face, which DFT holds as they are. r²SCAN+rVV10 in our DFT code (PAW, 480 eV, dipole correction) relaxed up to 6 Å on each side of the interface, and the same atoms of each slab alone, for up to three pairs of endings. The values are those of the pair with the highest work of separation less the cost of its two cuts, which is the potential's. Band edges are those of the unstrained bulk crystals in HSE06, plus any spin–orbit shift, lined up by the atoms' potentials in each slab's middle, and followed to the interface along any field there. The spin–orbit shifts of Bi₂O₂Se are HSE06's own, on that build. They're how far the whole zone's edges move, against the mean potential, when the coupling is turned on.", "check_against_measurements": {"summary": "The barriers were compared with published measurements on 249 pairs, whatever face was measured and with a pair's two barriers related by its measured gap, and were 0.45 eV off for electrons and 0.53 for holes (root mean square), with the largest misses on wide gaps. Their differences between two substrates under one metal beat predicting none, though for electrons only narrowly without the gaps of over 5 eV, but those between two metals on one substrate didn't: they were 0.44 eV off against 0.38, though 70% of those measured at 0.2 eV or more had the right sign. The works were compared with those of 62 pairs, mostly from liquid drops on ceramics or glass and then raised by 28% (the median by which the solid metals' calculated surface energies exceed their liquids' measured surface tensions), and were 0.76 J/m² too high on average, most of all on nitrides, SiC and diamond, and their differences were worse than predicting none (1.04 against 0.54 J/m²). The dipole is unchecked. Where two metals' barriers were calculated to differ by 0.65 eV or more, the measured difference was typically a third of that, so a ranking of metals is the calculation's, and may not hold in real contacts. The 25 electron barriers that were calculated at 0.6 eV or less, with 1.5 eV or more for holes, were 0.5 eV too low on average. About a fifth of the library was added after this comparison: most of its magnets, ordered alloys and semimetals, every crystal of over 24 atoms, and those with Pr, Nd or a noble gas. Eleven electron barriers with those metals, seven of them Cr's, were then 0.77 eV off, or 0.43 without Cr on BN, which was 2.2 eV too low. Three more were stopped unfinished.", "properties": {"electron barrier": {"bar": "missed, with an error in a change of substrate of 0.63 eV, against a bar of 0.40 and 1.31 for predicting no change", "least_change_taken_as_resolved": "0.65 eV"}, "hole barrier": {"bar": "missed, with an error in a change of substrate of 0.80 eV, against a bar of 0.40 and 1.71 for predicting no change", "least_change_taken_as_resolved": "0.8 eV"}}, "failed": {"a barrier's change between two metals on one substrate": "an error of 0.44 eV, against a bar of 0.40 and 0.38 for predicting no change", "work of separation": "an error in a change of 1.04 J/m², against a bar of 0.45 and 0.54 for predicting no change"}}, "known_limit": "Against measurements of liquid metals on crystals with a gap, this method's works of separation did worse than predicting no change. They are those of ideal, clean faces, and can be many times the measured ones, above all on diamond, SiC and nitrides. Our DFT code often warns that a k-mesh, which is shifted off Γ, lacks the crystal's symmetry. For 107 bulk crystals with that warning, the HSE06 gaps were within 0.1 eV of VASP's. Its effect on the slabs is untested.", "warnings": ["Nothing tests how far the two crystals would react in time, or whether this interface could be grown. Other faces, endings or oxygen contents can give very different values."], "caution": "Some of these results are doubtful; see the notes after them.", "substrate": {"formula": "Bi2O2Se", "space_group": "I4/mmm", "lattice_lengths_A": [3.884, 3.884, 12.224], "face": "(103)", "cells_in_the_ending": 1, "outer_planes_before_relaxing": "O, BiSe at 0.6 Å, Bi at 0.9 Å, O at 1.4 Å", "on_the_relaxed_bare_face": "each element's outermost atom lies at a depth of 0.0 Å for O, 0.6 Å for Bi and 0.8 Å for Se", "hse06_gap_eV": 0.86, "r2scan_rvv10_gap_without_spin_orbit_coupling_eV": 0.85, "spin_orbit_coupling_included": true, "bare_ionisation_energy_eV": 5.48, "bare_electron_affinity_eV": 4.62}, "film": {"formula": "ScPd3", "space_group": "Pm-3m", "lattice_lengths_A": [3.966, 3.966, 3.966], "face": "(110)", "cells_in_the_ending": 1, "outer_planes_before_relaxing": "ScPd, Pd₂ at 1.4 Å, ScPd at 2.8 Å", "on_the_relaxed_bare_face": "each element's outermost atom lies at a depth of 0.0 Å for Pd and 0.1 Å for Sc", "note": "The lattice lengths are the unstrained crystal's, and the bare levels the strained film's.", "bare_work_function_eV": 3.76}, "fit": "3 cells of ScPd₃(110) on 2 of Bi₂O₂Se(103), with [001] along [010], in 65.6 Å² and 140 atoms; the film is strained by +0.4% and −2.1% in the plane and +1.1% along its normal", "values": {"electron_barrier_eV": null, "hole_barrier_eV": null, "work_of_separation_J_per_m2": 2.0, "shortest_distance_across_A": 2.05, "interface_dipole_eV": null}, "standard_errors": {"electron_barrier_eV": null, "hole_barrier_eV": null, "interface_dipole_eV": null}, "definitions": {"electron_barrier_eV": "The substrate's conduction edge less the Fermi level.", "hole_barrier_eV": "The Fermi level less the substrate's valence edge.", "work_of_separation_J_per_m2": "The energy to part the interface into two relaxed slabs, with the film still strained.", "shortest_distance_across_A": "The shortest distance between an atom of the substrate and one of the film.", "interface_dipole_eV": "How far joining raises the film's levels against the substrate's, from where a common vacuum level puts them.", "standard_errors": "Rough allowances for tied endings, a field in a slab, charge in r²SCAN's bands or a semimetal's gap on the k-mesh. They aren't statistical, and leave out the method's own error."}, "search": ["the learned potential PET-MAD, with D3's dispersion, relaxed 32 placings of 3 pairs of endings, and has a work of separation of 2.25 J/m² for this one", "Bi₂O₂Se ends, before relaxing and in one cell of its face, in O, BiSe at 0.6 Å, Bi at 0.9 Å, O at 1.4 Å", "ScPd₃ ends, before relaxing and in one cell of its face, in ScPd, Pd₂ at 1.4 Å, ScPd at 2.8 Å"], "other_endings": null, "bonding": "shortest distance across 2.05 Å (Sc–O, the film's atom first); contacts within 1.17 times their covalent radii and 0.7 Å of both atoms' shortest: Sc–O 4.6 per nm² at 2.05–2.10 Å, Pd–Se 1.5 per nm² at 2.57 Å, Pd–Bi 7.6 per nm² at 2.66–3.14 Å, Sc–Se 3.0 per nm² at 2.93–2.94 Å, Sc–Bi 1.5 per nm² at 3.31 Å", "structure": {"cell_A": [[3.884, 0.0, 0.0], [0.0, 16.889, 0.0], [0.0, 0.0, 50.4]], "symbols": "O Bi Se Bi O O Bi Se Bi O O Bi Se Bi O O Bi Se Bi O O Bi Se Bi O O Bi Se Bi O O Bi Se Bi O O Bi Se Bi O O Bi Se Bi O O Bi Se Bi O O Bi Se Bi O O Bi Se Bi O O Bi Se Bi O O Bi Se Bi O O Bi Se Bi O O Bi Se Bi O Pd Pd Sc Pd Pd Pd Sc Pd Pd Pd Sc Pd Pd Pd Sc Pd Pd Pd Sc Pd Pd Pd Sc Pd Pd Pd Sc Pd Pd Pd Sc Pd Pd Pd Sc Pd Pd Pd Sc Pd Pd Pd Sc Pd Pd Pd Sc Pd Pd Pd Sc Pd Pd Pd Sc Pd Pd Pd Sc Pd", "substrate_atoms": 80, "positions_from_the_learned_potential_A": [[1.91, 6.69, 7.5], [1.92, 4.45, 8.03], [3.87, 1.99, 8.3], [3.8, 7.52, 8.34], [3.86, 5.38, 8.84], [1.93, 4.14, 10.23], [1.94, 1.85, 10.63], [1.97, 7.63, 10.86], [3.87, 4.98, 11.18], [3.88, 2.8, 11.65], [1.94, 1.41, 13.01], [3.88, 7.6, 13.55], [1.94, 4.96, 13.71], [3.88, 2.32, 13.88], [3.88, 0.07, 14.42], [3.88, 7.17, 15.82], [3.88, 4.92, 16.36], [1.94, 2.28, 16.53], [1.94, 8.08, 16.69], [1.94, 5.83, 17.23], [3.88, 4.49, 18.64], [3.88, 2.24, 19.17], [3.88, 8.04, 19.34], [1.94, 5.4, 19.51], [1.94, 3.15, 20.04], [3.88, 1.81, 21.45], [1.94, 8.0, 21.98], [3.88, 5.36, 22.15], [1.94, 2.72, 22.32], [1.94, 0.47, 22.85], [1.94, 7.51, 24.28], [1.94, 5.14, 25.25], [3.88, 2.54, 25.02], [1.94, 0.23, 25.11], [3.88, 6.22, 25.7], [1.94, 5.23, 27.47], [3.87, 2.26, 28.62], [3.88, 16.32, 28.16], [3.88, 6.4, 28.14], [3.88, 4.61, 29.5], [3.86, 15.13, 7.5], [3.86, 12.89, 8.03], [1.93, 10.44, 8.3], [1.86, 15.97, 8.34], [1.92, 13.82, 8.84], [3.88, 12.58, 10.23], [3.88, 10.29, 10.63], [0.03, 16.08, 10.86], [1.93, 13.43, 11.18], [1.93, 11.24, 11.65], [3.88, 9.85, 13.01], [1.94, 16.04, 13.55], [3.88, 13.4, 13.71], [1.94, 10.76, 13.88], [1.94, 8.51, 14.42], [1.94, 15.61, 15.82], [1.94, 13.36, 16.36], [3.88, 10.72, 16.53], [3.88, 16.53, 16.69], [3.88, 14.27, 17.23], [1.94, 12.93, 18.64], [1.94, 10.68, 19.17], [1.94, 16.49, 19.34], [3.88, 13.85, 19.51], [3.88, 11.59, 20.04], [1.94, 10.25, 21.45], [3.88, 16.44, 21.98], [1.94, 13.81, 22.15], [3.88, 11.17, 22.32], [3.88, 8.91, 22.85], [3.88, 16.1, 24.27], [3.88, 13.9, 24.68], [1.95, 11.11, 24.94], [0.0, 8.34, 25.01], [1.94, 14.69, 25.63], [3.88, 13.18, 26.94], [3.83, 10.95, 27.2], [1.93, 8.73, 27.97], [1.93, 13.98, 27.82], [1.96, 11.71, 28.47], [3.87, 6.23, 42.9], [3.87, 9.08, 42.9], [1.93, 10.48, 41.59], [1.93, 7.66, 41.54], [3.87, 9.07, 40.14], [3.87, 6.25, 40.14], [1.93, 7.66, 38.77], [1.93, 10.47, 38.75], [3.87, 6.25, 37.36], [3.87, 9.06, 37.36], [1.93, 10.47, 35.95], [1.93, 7.66, 35.95], [3.87, 9.07, 34.52], [3.87, 6.25, 34.56], [1.93, 7.66, 33.1], [1.93, 10.47, 33.07], [3.87, 6.28, 31.76], [3.87, 9.09, 31.6], [1.93, 10.54, 30.17], [1.93, 7.56, 30.27], [3.87, 0.6, 42.9], [3.87, 3.45, 42.9], [1.93, 4.85, 41.59], [1.93, 2.03, 41.54], [3.87, 3.44, 40.14], [3.87, 0.62, 40.14], [1.93, 2.03, 38.77], [1.93, 4.85, 38.75], [3.87, 0.62, 37.36], [3.87, 3.43, 37.36], [1.93, 4.84, 35.95], [1.93, 2.03, 35.95], [3.87, 3.46, 34.59], [3.87, 0.6, 34.57], [1.93, 2.03, 33.25], [1.93, 4.86, 33.11], [3.87, 0.58, 31.77], [3.87, 3.37, 31.86], [1.93, 4.7, 30.19], [1.93, 1.98, 30.46], [3.87, 11.86, 42.9], [3.87, 14.71, 42.9], [1.93, 16.11, 41.59], [1.93, 13.29, 41.54], [3.87, 14.7, 40.14], [3.87, 11.88, 40.14], [1.93, 13.29, 38.77], [1.93, 16.1, 38.75], [3.87, 11.88, 37.36], [3.87, 14.69, 37.36], [1.93, 16.1, 35.95], [1.93, 13.29, 35.95], [3.87, 14.7, 34.56], [3.87, 11.87, 34.53], [1.93, 13.29, 33.19], [1.93, 16.09, 33.12], [3.87, 11.85, 31.65], [3.87, 14.73, 31.72], [1.93, 16.18, 30.24], [1.92, 13.37, 30.49]], "relaxed_positions_A": [[1.91, 6.69, 7.5], [1.92, 4.45, 8.03], [3.87, 1.99, 8.3], [3.8, 7.52, 8.34], [3.86, 5.38, 8.84], [1.93, 4.14, 10.23], [1.94, 1.85, 10.63], [1.97, 7.63, 10.86], [3.87, 4.98, 11.18], [3.88, 2.8, 11.65], [1.94, 1.41, 13.01], [3.88, 7.6, 13.55], [1.94, 4.96, 13.71], [3.88, 2.32, 13.88], [3.88, 0.07, 14.42], [3.88, 7.17, 15.82], [3.88, 4.92, 16.36], [1.94, 2.28, 16.53], [1.94, 8.08, 16.69], [1.94, 5.83, 17.23], [3.88, 4.49, 18.64], [3.88, 2.24, 19.17], [3.88, 8.04, 19.34], [1.94, 5.4, 19.51], [1.94, 3.15, 20.04], [3.88, 1.81, 21.45], [1.94, 8.0, 21.98], [3.88, 5.36, 22.15], [1.94, 2.72, 22.32], [1.94, 0.47, 22.85], [1.94, 7.51, 24.26], [1.94, 5.14, 25.21], [3.88, 2.53, 24.95], [1.94, 0.22, 25.1], [3.88, 6.21, 25.67], [1.94, 5.2, 27.4], [3.88, 2.3, 28.69], [3.88, 16.36, 28.17], [3.88, 6.36, 28.11], [3.88, 4.66, 29.56], [3.86, 15.13, 7.5], [3.86, 12.89, 8.03], [1.93, 10.44, 8.3], [1.86, 15.97, 8.34], [1.92, 13.82, 8.84], [3.88, 12.58, 10.23], [3.88, 10.29, 10.63], [0.03, 16.08, 10.86], [1.93, 13.43, 11.18], [1.93, 11.24, 11.65], [3.88, 9.85, 13.01], [1.94, 16.04, 13.55], [3.88, 13.4, 13.71], [1.94, 10.76, 13.88], [1.94, 8.51, 14.42], [1.94, 15.61, 15.82], [1.94, 13.36, 16.36], [3.88, 10.72, 16.53], [3.88, 16.53, 16.69], [3.88, 14.27, 17.23], [1.94, 12.93, 18.64], [1.94, 10.68, 19.17], [1.94, 16.49, 19.34], [3.88, 13.85, 19.51], [3.88, 11.59, 20.04], [1.94, 10.25, 21.45], [3.88, 16.44, 21.98], [1.94, 13.81, 22.15], [3.88, 11.17, 22.32], [3.88, 8.91, 22.85], [3.88, 16.09, 24.26], [3.88, 13.9, 24.71], [1.94, 11.11, 24.94], [-0.0, 8.34, 25.01], [1.94, 14.69, 25.62], [3.88, 13.19, 26.97], [3.88, 10.98, 27.24], [1.94, 8.69, 27.94], [1.94, 14.02, 27.85], [1.94, 11.67, 28.47], [3.88, 6.25, 42.94], [3.88, 9.1, 42.95], [1.94, 10.49, 41.64], [1.94, 7.68, 41.59], [3.88, 9.08, 40.19], [3.88, 6.27, 40.19], [1.94, 7.67, 38.82], [1.93, 10.49, 38.8], [3.88, 6.26, 37.41], [3.88, 9.08, 37.41], [1.93, 10.49, 35.99], [1.93, 7.67, 35.99], [3.88, 9.09, 34.54], [3.88, 6.27, 34.58], [1.93, 7.67, 33.21], [1.93, 10.48, 33.07], [3.88, 6.3, 31.78], [3.88, 9.09, 31.59], [1.94, 10.55, 30.19], [1.93, 7.58, 30.26], [3.88, 0.62, 42.94], [3.88, 3.47, 42.95], [1.94, 4.86, 41.64], [1.94, 2.05, 41.59], [3.88, 3.45, 40.19], [3.88, 0.64, 40.19], [1.94, 2.04, 38.82], [1.93, 4.86, 38.8], [3.88, 0.63, 37.41], [3.88, 3.45, 37.41], [1.93, 4.86, 35.99], [1.93, 2.04, 35.99], [3.88, 3.48, 34.61], [3.88, 0.61, 34.6], [1.93, 2.04, 33.33], [1.93, 4.87, 33.14], [3.88, 0.62, 31.77], [3.88, 3.38, 31.88], [1.93, 4.75, 30.36], [1.93, 2.01, 30.49], [3.88, 11.88, 42.94], [3.88, 14.73, 42.95], [1.94, 16.12, 41.64], [1.94, 13.31, 41.59], [3.88, 14.71, 40.19], [3.88, 11.9, 40.19], [1.94, 13.3, 38.82], [1.93, 16.12, 38.8], [3.88, 11.89, 37.41], [3.88, 14.71, 37.41], [1.93, 16.12, 35.99], [1.93, 13.3, 35.99], [3.88, 14.71, 34.59], [3.88, 11.87, 34.54], [1.93, 13.31, 33.27], [1.93, 16.12, 33.15], [3.88, 11.86, 31.65], [3.88, 14.74, 31.75], [1.93, 16.18, 30.36], [1.93, 13.37, 30.5]], "largest_force_eV_per_A": 0.075}, "notes_on_the_results": {"warnings": ["The Fermi level has reached r²SCAN's own conduction band, whose carriers hold it back, so the barriers are less sure. The edges are read just behind the relaxed atoms.", "The joined cell has rearranged, moving an atom of Bi in Bi₂O₂Se by 2.3 Å, and another search could end elsewhere.", "The crystals have begun to react or mix, and the values include that. These atoms have lost at least half of their shortest bonds to their own crystal, and are bonded to the other: 1 Bi of Bi₂O₂Se (from O to Pd).", "The comparison with measurements had no search of the whole zone, and took every spin–orbit shift from r²SCAN, so it doesn't test how the edges of Bi₂O₂Se are found here."], "why_null": "Values of electron_barrier_eV, hole_barrier_eV, interface_dipole_eV and other_endings that aren't known to be sound are left out."}, "run_times": ["structure search with the learned potential PET-MAD and D3 (140 atoms): 298 s on 16 vCPUs (AMD EPYC).", "r²SCAN+rVV10 potentials and edges of a bulk crystal in our DFT code (5 atoms): 5 s on 16 vCPUs (AMD EPYC).", "HSE06 band edges of a bulk crystal in our DFT code (5 atoms): 6 s on 16 vCPUs (AMD EPYC).", "r²SCAN+rVV10 relaxation of a slab in our DFT code, 7 runs (60 to 140 atoms): 69 to 1,289 s each on 16 vCPUs (AMD EPYC, Intel Xeon).", "r²SCAN+rVV10 single point of a slab in our DFT code, 7 runs (60 to 140 atoms): 65 to 374 s each on 16 vCPUs (AMD EPYC, Intel Xeon).", "HSE06 band edges of Bi₂O₂Se, at listed points and over the zone, in our DFT code (5 atoms): 14 s on 16 vCPUs (AMD EPYC).", "HSE06 band edges of Bi₂O₂Se over the zone, without and with spin–orbit coupling, each started from r²SCAN, in our DFT code (5 atoms): 34 s on 16 vCPUs (Intel Xeon)."]}